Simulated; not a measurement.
{"material": "F-43m AlAs(100) on I-4 ZnAl₂Se₄(100)", "family": "junctions of semiconductors and insulators", "design": {"substrate": "ZnAl2Se4", "film": "AlAs", "fit": 1}, "method": "One abrupt interface between two stoichiometric slabs in vacuum, at 0 K, with the film strained to the substrate. Indices are on the axes of each space group's standard setting. Each crystal was relaxed beforehand in r²SCAN+rVV10 in VASP. The learned potential PET-MAD ranked its faces and endings, and with D3 chose the arrangement, and but for magnetic metals and some other magnets set the film's thinning and inner displacements and each slab's far face, which DFT holds as they are. r²SCAN+rVV10 in our DFT code (PAW, 480 eV, dipole correction) relaxed up to 6 Å on each side of the interface, and the same atoms of each slab alone, for up to three pairs of endings. The values are those of the pair with the highest work of separation less the cost of its two cuts, which is the potential's less what the bare slabs gain in DFT. Band edges are those of the unstrained bulk crystals in HSE06, plus any spin–orbit shift from r²SCAN in VASP, lined up by the atoms' potentials in each slab's middle, and followed to the interface along any field there.", "check_against_measurements": {"summary": "The valence offsets were compared with published measurements on 103 pairs, whatever face was measured, and the conduction offsets on 40, many of them derived from measured gaps. They were 0.91 and 0.93 eV off (root mean square). Half of the valence offsets were within 0.38 eV, but 19 missed by over 1 eV, and the worst by 3.9 eV. Sorted afterwards, those with a face that is said to be made neutral by a partly filled plane, or with a warning of a field, did no better than predicting no change, and those with a gap of over 6 eV were about 1.2 eV off. The work and the dipole are unchecked. About a fifth of the library was added after this comparison: most of its magnets, ordered alloys and semimetals, every crystal of over 24 atoms, and those with Pr, Nd or a noble gas.", "properties": {"valence offset": {"bar": "missed, with a mean error in a change of 0.92 eV, against a bar of 0.35 and 1.76 for predicting no change", "least_change_taken_as_resolved": "0.95 eV"}, "conduction offset": {"bar": "missed, with a mean error in a change of 0.70 eV, against a bar of 0.35 and 1.42 for predicting no change", "least_change_taken_as_resolved": "0.95 eV"}}}, "known_limit": "Our DFT code often warns that a k-mesh, which is shifted off Γ, lacks the crystal's symmetry. For 107 bulk crystals with that warning, the HSE06 gaps were within 0.1 eV of VASP's. Its effect on the slabs is untested.", "warnings": ["Nothing tests how far the two crystals would react in time, or whether this interface could be grown. Other faces, endings or oxygen contents can give very different values."], "caution": "Some of these results are doubtful; see the notes after them.", "substrate": {"formula": "ZnAl2Se4", "space_group": "I-4", "lattice_lengths_A": [5.543, 5.543, 10.852], "face": "(100)", "cells_in_the_ending": 1, "outer_planes_before_relaxing": "Se₂, ZnAl₂ at 1.5 Å, Se₄ at 2.8 Å (the cut goes through a plane of Se₄, and leaves it partly filled, with Se₂)", "on_the_relaxed_bare_face": "each element's outermost atom lies at a depth of 0.0 Å for Se, 1.3 Å for Al and 1.8 Å for Zn", "hse06_gap_eV": 3.23, "r2scan_rvv10_gap_without_spin_orbit_coupling_eV": 2.89, "spin_orbit_coupling_included": true, "bare_ionisation_energy_eV": 7.28, "bare_electron_affinity_eV": 4.05}, "film": {"formula": "AlAs", "space_group": "F-43m", "lattice_lengths_A": [5.667, 5.667, 5.667], "face": "(100)", "cells_in_the_ending": 2, "outer_planes_before_relaxing": "As, Al₂ at 1.4 Å, As₂ at 2.8 Å", "on_the_relaxed_bare_face": "each element's outermost atom lies at a depth of 0.0 Å for As and 1.8 Å for Al", "note": "The lattice lengths are the unstrained crystal's, and the bare levels the strained film's.", "hse06_gap_eV": 1.98, "r2scan_rvv10_gap_without_spin_orbit_coupling_eV": 1.76, "spin_orbit_coupling_included": true, "bare_ionisation_energy_eV": 6.62, "bare_electron_affinity_eV": 4.64}, "fit": "4 cells of AlAs(100) on 1 of ZnAl₂Se₄(100), with [010] along [010], in 60.2 Å² and 105 atoms; the film is strained by −2.2% and −4.3% in the plane and +3.1% along its normal", "values": {"valence_offset_eV": 0.68, "conduction_offset_eV": -0.57, "work_of_separation_J_per_m2": 2.31, "shortest_distance_across_A": 2.36, "interface_dipole_eV": 0.02, "alignment": "straddling (type I), with the lower conduction edge in AlAs and the higher valence edge in AlAs"}, "standard_errors": {}, "definitions": {"valence_offset_eV": "The film's valence edge less the substrate's.", "conduction_offset_eV": "The film's conduction edge less the substrate's.", "work_of_separation_J_per_m2": "The energy to part the interface into two relaxed slabs, with the film still strained.", "shortest_distance_across_A": "The shortest distance between an atom of the substrate and one of the film.", "interface_dipole_eV": "How far joining raises the film's levels against the substrate's, from where a common vacuum level puts them."}, "search": ["the learned potential PET-MAD, with D3's dispersion, relaxed 32 placings of 2 pairs of endings, and has a work of separation of 2.19 J/m² for this one", "ZnAl₂Se₄ ends, before relaxing and in one cell of its face, in Se₂, ZnAl₂ at 1.5 Å, Se₄ at 2.8 Å (the cut goes through a plane of Se₄, and leaves it partly filled, with Se₂)", "AlAs(100) is made neutral by a partly filled outer plane, and ends, before relaxing and in 2 cells of its face, in As, Al₂ at 1.4 Å, As₂ at 2.8 Å"], "other_endings": ["in the same DFT with AlAs ending in Al, As₂ at 1.4 Å, Al₂ at 2.8 Å, which ranks 1.17 J/m² behind: valence offset +1.59 eV, conduction offset +0.35 eV, dipole −0.22 eV and work of separation 0.84 J/m², with a bare ionisation energy of 5.46 eV for AlAs and Al–Se nearest across (its joined cell's furthest atom, of Al, moved 1.85 Å; less sure, for a rearranged joined cell and a rearranged bare slab)"], "bonding": "shortest distance across 2.36 Å (As–Al, the film's atom first); contacts within 1.17 times their covalent radii and 0.7 Å of both atoms' shortest: As–Al 3.3 per nm² at 2.36–2.39 Å, Al–Se 6.6 per nm² at 2.39–2.56 Å, As–Zn 1.7 per nm² at 2.42 Å", "structure": {"cell_A": [[5.543, 0.0, 0.0], [0.0, 10.852, 0.0], [0.0, 0.0, 53.76]], "symbols": "Se Se Zn Al Al Se Se Se Se Zn Al Al Se Se Se Se Zn Al Al Se Se Se Se Zn Al Al Se Se Se Se Zn Al Al Se Se Se Se Zn Al Al Se Se Se Se Zn Al Al Se Se As Al Al As As Al Al As As Al Al As As Al Al As As Al Al As As Al Al As As Al Al As As Al Al As As Al Al As As Al Al As As Al Al As As Al Al As As Al Al As As Al Al As", "substrate_atoms": 49, "positions_from_the_learned_potential_A": [[1.46, 1.28, 6.72], [4.11, 4.14, 6.83], [0.35, 0.46, 8.55], [5.17, 4.98, 8.65], [2.74, 2.65, 8.07], [4.13, 6.88, 9.61], [1.45, 9.42, 9.66], [1.42, 3.95, 9.73], [4.1, 1.47, 9.76], [2.76, 5.45, 11.11], [2.79, 10.84, 11.08], [0.01, 8.15, 11.09], [1.37, 1.41, 12.41], [4.23, 3.99, 12.46], [4.08, 9.42, 12.5], [1.4, 6.86, 12.55], [0.0, 0.0, 13.86], [5.54, 5.43, 13.86], [2.77, 2.71, 13.86], [4.14, 6.86, 15.18], [1.46, 9.42, 15.23], [1.31, 3.99, 15.27], [4.17, 1.43, 15.32], [2.77, 5.43, 16.64], [2.77, 0.0, 16.64], [0.0, 8.14, 16.64], [1.37, 1.43, 17.95], [4.23, 3.99, 18.0], [4.08, 9.42, 18.04], [1.4, 6.86, 18.1], [0.0, 0.0, 19.41], [0.0, 5.43, 19.41], [2.77, 2.71, 19.41], [4.13, 6.86, 20.71], [1.46, 9.42, 20.77], [1.31, 3.99, 20.81], [4.19, 1.44, 20.86], [2.75, 5.44, 22.16], [2.79, 10.85, 22.16], [5.54, 8.14, 22.17], [1.37, 1.42, 23.48], [4.23, 4.01, 23.53], [4.1, 9.43, 23.56], [1.39, 6.85, 23.63], [0.04, 10.82, 24.97], [5.39, 5.55, 24.96], [2.84, 2.66, 24.91], [1.38, 4.09, 26.34], [1.46, 9.4, 26.34], [4.13, 4.03, 47.04], [3.12, 5.09, 45.23], [5.2, 3.04, 45.22], [1.39, 4.07, 43.85], [4.16, 1.35, 43.83], [0.03, 5.43, 42.37], [2.76, 2.7, 42.37], [4.16, 4.06, 40.91], [1.39, 1.35, 40.91], [2.78, 10.85, 39.45], [0.01, 2.71, 39.45], [1.39, 4.06, 37.99], [4.16, 1.35, 37.99], [0.01, 5.42, 36.53], [2.78, 2.71, 36.53], [4.16, 4.06, 35.07], [1.39, 1.35, 35.07], [2.78, 10.85, 33.61], [0.01, 2.71, 33.61], [1.39, 4.07, 32.16], [4.16, 1.35, 32.16], [5.53, 10.84, 30.7], [2.78, 2.71, 30.71], [4.16, 4.08, 29.26], [1.4, 1.35, 29.26], [2.74, 10.8, 27.8], [5.5, 2.66, 27.85], [4.16, 1.32, 26.37], [4.13, 9.45, 47.04], [3.12, 10.51, 45.23], [5.2, 8.47, 45.22], [1.39, 9.49, 43.85], [4.16, 6.77, 43.83], [0.03, 0.01, 42.37], [2.76, 8.12, 42.37], [4.16, 9.49, 40.91], [1.39, 6.78, 40.91], [2.78, 5.42, 39.45], [0.01, 8.13, 39.45], [1.39, 9.49, 37.99], [4.16, 6.78, 37.99], [0.01, 10.85, 36.53], [2.78, 8.13, 36.53], [4.16, 9.49, 35.07], [1.39, 6.78, 35.07], [2.78, 5.42, 33.61], [0.01, 8.13, 33.61], [1.39, 9.49, 32.15], [4.16, 6.78, 32.16], [0.02, 5.44, 30.7], [2.78, 8.13, 30.69], [4.17, 9.48, 29.24], [1.39, 6.78, 29.23], [2.91, 5.55, 27.79], [5.52, 8.1, 27.74], [4.02, 6.97, 26.25]], "relaxed_positions_A": [[1.46, 1.28, 6.72], [4.11, 4.14, 6.83], [0.35, 0.46, 8.55], [5.17, 4.98, 8.65], [2.74, 2.65, 8.07], [4.13, 6.88, 9.61], [1.45, 9.42, 9.66], [1.42, 3.95, 9.73], [4.1, 1.47, 9.76], [2.76, 5.45, 11.11], [2.79, 10.84, 11.08], [0.01, 8.15, 11.09], [1.37, 1.41, 12.41], [4.23, 3.99, 12.46], [4.08, 9.42, 12.5], [1.4, 6.86, 12.55], [0.0, 0.0, 13.86], [5.54, 5.43, 13.86], [2.77, 2.71, 13.86], [4.14, 6.86, 15.18], [1.46, 9.42, 15.23], [1.31, 3.99, 15.27], [4.17, 1.43, 15.32], [2.77, 5.43, 16.64], [2.77, 0.0, 16.64], [0.0, 8.14, 16.64], [1.37, 1.43, 17.95], [4.23, 3.99, 18.0], [4.08, 9.42, 18.04], [1.4, 6.86, 18.1], [0.0, 0.0, 19.41], [0.0, 5.43, 19.41], [2.77, 2.71, 19.41], [4.13, 6.86, 20.71], [1.47, 9.42, 20.77], [1.31, 3.99, 20.81], [4.19, 1.44, 20.86], [2.76, 5.44, 22.16], [2.79, 10.85, 22.17], [5.54, 8.14, 22.17], [1.37, 1.43, 23.49], [4.23, 4.0, 23.53], [4.1, 9.42, 23.57], [1.39, 6.85, 23.64], [0.04, 10.81, 24.97], [5.39, 5.55, 24.96], [2.84, 2.66, 24.91], [1.38, 4.09, 26.34], [1.47, 9.39, 26.34], [4.12, 4.03, 47.06], [3.12, 5.09, 45.25], [5.2, 3.05, 45.24], [1.38, 4.07, 43.87], [4.16, 1.35, 43.85], [0.02, 5.44, 42.39], [2.76, 2.7, 42.39], [4.16, 4.07, 40.93], [1.39, 1.35, 40.93], [2.77, 10.85, 39.47], [0.0, 2.71, 39.47], [1.39, 4.07, 38.01], [4.16, 1.35, 38.01], [0.0, 5.42, 36.55], [2.77, 2.71, 36.55], [4.16, 4.07, 35.09], [1.39, 1.35, 35.09], [2.77, 10.85, 33.63], [0.0, 2.71, 33.63], [1.39, 4.07, 32.17], [4.16, 1.35, 32.17], [5.53, 10.84, 30.71], [2.78, 2.71, 30.72], [4.15, 4.08, 29.26], [1.39, 1.35, 29.26], [2.73, 10.8, 27.8], [5.49, 2.67, 27.85], [4.16, 1.32, 26.38], [4.12, 9.46, 47.06], [3.12, 10.51, 45.25], [5.2, 8.47, 45.24], [1.38, 9.5, 43.87], [4.16, 6.78, 43.85], [0.02, 0.01, 42.39], [2.76, 8.13, 42.39], [4.16, 9.49, 40.93], [1.39, 6.78, 40.93], [2.77, 5.42, 39.47], [0.0, 8.14, 39.47], [1.39, 9.49, 38.01], [4.16, 6.78, 38.01], [0.0, 10.85, 36.55], [2.77, 8.14, 36.55], [4.16, 9.49, 35.09], [1.39, 6.78, 35.09], [2.77, 5.42, 33.63], [0.0, 8.14, 33.63], [1.39, 9.49, 32.16], [4.16, 6.78, 32.17], [0.02, 5.44, 30.71], [2.78, 8.13, 30.7], [4.17, 9.48, 29.25], [1.39, 6.78, 29.24], [2.9, 5.55, 27.79], [5.52, 8.1, 27.74], [4.01, 6.98, 26.24]], "largest_force_eV_per_A": 0.017}, "notes_on_the_results": {"warnings": ["ZnAl₂Se₄'s bare levels, and so the dipole, are those of its partly filled plane, and may be far from a real surface's. So may the line-up, where the crystals hardly bond.", "Alone, the slab of AlAs has states deep in its gap, as a face that isn't fully reconstructed does. Its bare levels, the dipole and the work may therefore be far from a real surface's, and so may the line-up where the crystals hardly bond.", "The joined cell has rearranged, moving an atom of Se in ZnAl₂Se₄ by 4.0 Å, and another search could end elsewhere.", "The crystals have begun to react or mix, and the values include that. These atoms have lost at least half of their shortest bonds to their own crystal, and are bonded to the other: 1 Se of ZnAl₂Se₄ (from Al to Al)."]}, "run_times": ["structure search with the learned potential PET-MAD and D3 (105 atoms): 266 s on 16 vCPUs (AMD EPYC).", "r²SCAN+rVV10 potentials and edges of a bulk crystal in our DFT code, 2 runs (2 to 7 atoms): 4 to 7 s each on 16 vCPUs (AMD EPYC).", "HSE06 band edges of a bulk crystal in our DFT code, 2 runs (2 to 7 atoms): 6 to 12 s each on 16 vCPUs (AMD EPYC).", "r²SCAN+rVV10 relaxation of a slab in our DFT code, 5 runs (49 to 105 atoms): 44 to 396 s each on 16 vCPUs (AMD EPYC, Intel Xeon).", "r²SCAN+rVV10 single point of a slab in our DFT code, 5 runs (49 to 105 atoms): 31 to 79 s each on 16 vCPUs (AMD EPYC, Intel Xeon)."]}